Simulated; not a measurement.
{"material": "amorphous Ge₂₁As₇Te₇₂", "family": "chalcogenide glasses", "design": {"Ge": 21, "As": 7, "Sb": 0, "Si": 0, "Ga": 0, "chalcogens": {"Te": 100}}, "nominal_atomic_percent": {"Ge": 21, "As": 7, "Te": 72.0}, "method": "One small cell of this glass, which a learned potential quenched from the melt. r²SCAN-D3 in the DFT code relaxed the atoms without spin, in a cell whose volume the potential had set, and HSE06 was run on the result. A gap lies between a cell's highest filled and lowest empty levels at Γ. The gap without tail states leaves about four orbitals per hundred atoms out of each band. The formation energy is from the elements' crystals, with no correction. The quench is many orders of magnitude faster than any real melt's, and the glass has no hydrogen or pores, so a deposited film may be denser or lighter. This composition may crystallise or unmix when it is really melted. In tests r²SCAN-D3 lowered the potential's resting cells by 20 to 75 meV/atom, so the potential's structures are approximate.", "check_against_measurements": "None of these values has been checked against measurements.", "atoms_in_the_cell": {"As": 6, "Ge": 17, "Te": 59}, "shows_crystalline_order": false, "formation_energy_ev_per_atom": 0.068, "r2scan_gap_ev": 0.719, "r2scan_gap_without_tail_states_ev": 1.034, "hse06_gap_ev": 1.03, "hse06_gap_without_tail_states_ev": 1.378, "relaxation": {"converged": true, "steps": 24, "energy_change_ev": -3.122, "largest_force_left_ev_per_angstrom": 0.043}, "structure_from_the_learned_potential": {"cubic_cell_side_angstrom": 14.222, "positions_angstrom": {"As": [[4.188, 2.812, 8.412], [6.537, 1.313, 11.404], [7.325, 5.498, 7.614], [0.544, 7.375, 13.881], [4.726, 7.192, 14.172], [13.34, 11.339, 6.549]], "Ge": [[4.217, 1.394, 1.033], [5.261, 10.207, 2.569], [5.304, 13.44, 11.919], [5.144, 4.53, 6.854], [6.949, 8.228, 5.109], [7.667, 4.405, 13.215], [10.18, 10.02, 13.251], [12.911, 6.961, 10.726], [2.68, 8.573, 13.964], [2.622, 10.343, 5.25], [0.853, 1.556, 13.772], [7.986, 12.611, 9.399], [6.553, 11.445, 5.972], [12.859, 6.293, 3.782], [2.536, 12.331, 14.121], [10.063, 4.807, 10.032], [1.274, 5.451, 1.002]], "Te": [[4.719, 4.164, 4.273], [11.414, 5.587, 1.706], [4.87, 7.756, 3.616], [0.006, 1.687, 8.593], [9.254, 7.413, 1.879], [0.581, 11.942, 4.479], [11.383, 7.931, 7.073], [11.933, 2.373, 4.619], [0.926, 1.504, 5.958], [2.595, 10.248, 1.76], [8.553, 11.695, 0.197], [2.932, 2.192, 12.273], [6.937, 1.95, 13.94], [8.211, 10.367, 4.207], [8.894, 0.242, 10.988], [4.477, 12.267, 4.541], [13.305, 0.551, 12.103], [7.36, 5.391, 1.432], [11.337, 13.054, 3.241], [7.302, 13.672, 7.142], [6.099, 9.242, 7.385], [11.833, 9.446, 0.975], [2.834, 13.876, 11.118], [6.108, 11.319, 10.651], [13.705, 8.297, 8.505], [10.4, 1.972, 0.754], [5.444, 1.617, 3.504], [12.249, 4.802, 5.853], [12.586, 4.554, 9.559], [9.14, 2.36, 4.422], [2.027, 4.376, 8.564], [11.698, 13.899, 0.012], [5.181, 7.378, 11.564], [6.062, 4.834, 11.113], [8.381, 6.04, 5.273], [13.804, 11.202, 14.216], [12.142, 8.709, 4.464], [8.996, 7.763, 12.614], [1.61, 0.112, 1.616], [8.675, 3.378, 8.332], [0.709, 12.371, 8.418], [2.949, 10.11, 11.851], [2.783, 10.632, 7.97], [11.884, 0.136, 8.894], [8.768, 14.059, 3.291], [1.233, 6.195, 3.493], [11.617, 13.331, 6.216], [1.153, 6.258, 11.634], [5.198, 13.082, 0.349], [9.546, 7.405, 9.921], [9.804, 10.835, 8.841], [11.248, 11.271, 11.177], [0.1, 10.385, 11.625], [3.674, 4.714, 0.331], [13.765, 3.537, 0.633], [6.468, 9.812, 0.131], [3.511, 0.889, 6.752], [10.154, 3.923, 12.519], [3.545, 6.506, 7.574]]}}, "structure_relaxed_by_dft": {"cubic_cell_side_angstrom": 14.222, "positions_angstrom": {"As": [[4.429, 2.5, 7.993], [6.793, 1.104, 11.358], [7.195, 5.454, 7.758], [0.682, 7.242, 13.979], [4.853, 7.136, 0.041], [13.012, 12.082, 6.837]], "Ge": [[4.524, 1.24, 0.941], [5.123, 10.219, 2.784], [5.345, 13.339, 11.791], [5.206, 4.437, 6.644], [6.772, 8.259, 5.399], [7.956, 4.188, 13.145], [10.104, 9.899, 12.71], [13.185, 7.213, 10.683], [2.774, 8.478, 14.133], [2.133, 10.73, 5.814], [1.164, 1.467, 14.062], [7.997, 12.396, 9.309], [6.307, 11.448, 6.141], [12.82, 6.062, 3.732], [2.392, 12.272, 0.069], [10.125, 4.775, 9.887], [1.414, 5.348, 1.167]], "Te": [[5.076, 4.215, 4.053], [11.814, 5.711, 1.37], [4.665, 7.78, 3.959], [13.914, 2.4, 8.84], [9.45, 7.248, 1.47], [0.399, 12.604, 4.844], [11.82, 8.036, 6.965], [11.638, 1.711, 3.863], [0.541, 2.97, 6.177], [2.452, 10.188, 1.907], [8.633, 11.579, 14.086], [3.258, 2.164, 12.588], [7.373, 1.656, 13.853], [8.08, 10.366, 4.528], [9.061, 14.013, 11.045], [4.241, 12.17, 4.645], [13.779, 0.388, 12.334], [7.718, 5.112, 1.375], [11.097, 12.839, 3.723], [6.98, 13.675, 7.293], [5.794, 9.325, 7.608], [11.99, 8.949, 0.058], [3.032, 14.128, 10.891], [6.076, 11.182, 10.58], [0.032, 8.282, 8.351], [10.575, 2.021, 1.193], [5.573, 1.491, 4.028], [11.626, 4.318, 5.26], [12.591, 4.968, 8.987], [8.436, 1.927, 4.137], [3.035, 4.344, 9.249], [11.703, 14.113, 14.2], [5.064, 7.069, 11.633], [6.065, 4.532, 11.287], [8.427, 6.278, 5.595], [13.494, 11.252, 13.656], [12.342, 8.582, 4.327], [8.329, 8.112, 11.945], [1.939, 0.139, 1.95], [8.679, 3.325, 8.246], [0.124, 13.203, 8.802], [3.017, 9.979, 12.026], [2.434, 11.753, 8.372], [11.404, 1.074, 9.249], [8.426, 13.502, 3.255], [1.214, 5.72, 3.736], [11.207, 13.995, 6.558], [1.148, 6.01, 11.747], [5.136, 12.866, 0.176], [9.67, 7.319, 9.519], [9.84, 10.709, 8.576], [11.408, 11.232, 10.806], [0.317, 10.138, 11.313], [3.894, 4.707, 0.647], [13.948, 3.468, 0.572], [7.062, 9.341, 0.349], [2.661, 1.288, 6.434], [10.452, 4.007, 12.349], [3.326, 6.205, 7.174]]}}, "run_times": ["a learned potential's quench at 0.5 K/ps in LAMMPS, 4 melts to a run, 4 runs (400 atoms): 6,680 to 6,703 s each on 4 vCPUs (AMD EPYC).", "a learned potential's quench of 6 small cells in LAMMPS (81 atoms): 239 s on 4 vCPUs (AMD EPYC).", "r²SCAN-D3 relaxation, 6 runs (78 to 82 atoms): 247 to 525 s each on 16 vCPUs (AMD EPYC, Intel Xeon).", "r²SCAN-D3 single point, 6 runs (78 to 82 atoms): 10 to 41 s each on 16 vCPUs (AMD EPYC, Intel Xeon).", "HSE06 single point, 6 runs (78 to 82 atoms): 28 to 47 s each on 16 vCPUs (AMD EPYC)."]}